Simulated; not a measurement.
{"what": "One Ar atom of 50 eV hits β-Si₃N₄(0001) with 6.0 NH₂ and 6.0 NH per nm², after adding 5.3 HCl per nm², along the normal, as an ion from a plasma would", "aimed_at": "a point 0.1 Å from the highest Si atom", "series": "Other records change one of the energy, the projectile, the angle, the aim and the surface.", "method": "Born–Oppenheimer dynamics on r²SCAN forces from plane-wave PAW DFT in VASP, at a cutoff of 400 eV, with the PAW files Si_GW, N_GW_new, H_GW, Cl_h and Ar_GW, the Γ point, Gaussian smearing of 0.08 eV and no dipole correction. Our script moved the atoms by velocity Verlet, with a varying time step. The slab was relaxed in r²SCAN, to forces of 0.03 eV/Å, and starts at rest, with no thermal or zero-point motion. The Ar arrives as a neutral atom with 50 eV far from the surface, and stands for an ion that has been neutralised on its way in. The atoms at the slab's back are on weak springs, with friction and a mass of at least 16 daltons, so that they take up the shock as a deep solid would. Atoms over 4.9 Å to the side of the first contact have a weaker friction, which takes up what would have spread sideways, unless the projectile has touched them or they're off their sites. Spin-polarised states are tried as atoms come loose. They're also tried every 70 steps while a bond is broken. From 169 fs on, up to 32 more trials come every four steps while a recoil of B, C, N, O, S, Se, Mo or W that has been torn from its bonds has no moment, or has come back with a high spin (when a lower one is tried), and up to 20 of them every ten steps while a bond is broken and there's no spin. A torn recoil counts as loose. If a trial's state is lower, and the atom or group that gains the moment is loose, that gets the difference back as motion, having been pulled back by too high a state. Otherwise the difference is lost. Whatever comes clear of the slab is taken out of the cell, and its energy is corrected for the rest of its way by calculating it and the slab apart. The run ends 60 fs after the last atom had 1 eV or was on its way out, or at a limit of time or steps. It goes on for up to 510 fs after the hardest collision while a halogen, or a projectile heavier than He, is driven in and most of the energy is potential, since it may then rebound. This one reached its limit at 260 fs, and was continued while something was on its way out, for up to half as long again. If a bond has changed, an atom other than H is over 2 Å from its place, or the slab has gained or lost an atom, it's then relaxed with its back held, which is a sudden quench.", "surface": "The slab was cut from the bulk crystal, with five atomic planes. Its lowest layers are held at the bulk's places, and their cut bonds are capped with H. Its top was annealed with the learned potential PET-MAD-S 1.6, and r²SCAN+rVV10 then chose among several forms. The crystal's own narrow channels run straight through the slab, to its held back. The modified layer is the lowest of 12,203 structures that a search on learned potentials tried, of which r²SCAN+rVV10 in our DFT code relaxed and ranked the best. It needn't be the form that a plasma leaves. The cell is Si₄₅Cl₈N₆₉H₅₃, over 150 Å², and 12.7 Å thick. Here only 60 atoms count as its back, and the rest are free. Before the impact, as judged by distance, 3 of the cell's 8 Cl atoms are already bonded to the host (as 3 SiCl), and these molecules or ions lie loose on it: 5 Cl and 3 NH₄.", "known_errors": "This is one trajectory, and no yield or mean. The first collision changes smoothly with the aim and the energy, but what leaves and what damage stays can change wholly with a shift of a few tenths of an Å, as a real surface's vibrations would bring. The surface is undamaged, where one under a plasma is soon disordered. The electrons stay in their ground state, so an ion's neutralisation energy and any heating of the electrons are left out. Along the part of its path that lies no more than 1 Å outside the slab, Lindhard and Scharff's formula puts the projectile's loss to them at 3.3 eV (7% of its energy), which is only a rough guide for so slow an atom, and ignores the slab's gap, which should lessen it. The usual cells' sizes and frictions were tested with the learned potential NEP89 and a ZBL repulsion, on 780 impacts of Ar at 25 to 75 eV on 13 surfaces, against cells of about 800 to 1,500 atoms, which for the amorphous ones were wider but no deeper. The projectile's fate was the same in 97%, and the energy that it kept differed by a mean 0.4% of the impact's. Where either cell lost an atom off its top, both lost as many in about 70%. The counts of broken bonds differed by 28% of their mean. This sort of impact hasn't been checked against measurements.", "doubts": ["Some of these results are doubtful; see the notes after them."], "depths": "Depths count down from the host's top, which is the highest atom of its own elements in the slab at rest, outside any loose molecule, and are negative above that. Bonds are judged by distance.", "first_atoms_near_the_line_of_flight_in_r²SCAN": [{"atom": "H", "depth_Å": -4.09, "off_the_line_by_Å": 1.22, "bonded_to": "1 N", "its_shortest_bond_Å": 1.02, "Bader_charge_e": 0.52}, {"atom": "H", "depth_Å": -3.06, "off_the_line_by_Å": 0.33, "bonded_to": "1 N", "its_shortest_bond_Å": 1.05, "Bader_charge_e": 0.57}, {"atom": "N", "depth_Å": -3.12, "off_the_line_by_Å": 0.95, "bonded_to": "4 H", "its_shortest_bond_Å": 1.02, "Bader_charge_e": -1.47}, {"atom": "H", "depth_Å": -2.55, "off_the_line_by_Å": 1.38, "bonded_to": "1 N", "its_shortest_bond_Å": 1.06, "Bader_charge_e": 0.57}], "outcome_in_r²SCAN": "The Ar hasn't left by the end, when it's 5.9 Å above the host's top, with 1.3 eV of kinetic energy. Once relaxed it lies 5.6 Å above the host's top, 5.36 Å from the nearest H. Knocked off the top: NH₃ (from the loose NH₄). Once relaxed, atoms of the slab that have moved by over 1 Å: 3 Cl, 2 N and 13 H (the deepest began 0.1 Å above the host's top), of which 4 took a like atom's place (3 with no change of bonds, as when a group turns). The furthest move is 6.35 Å. Bonds between its remaining atoms that are broken: none. New ones: 1 Cl–H (1.38 Å).", "the_trajectory_in_r²SCAN": {"fs": 392, "steps": 600, "the_projectile's_greatest_depth_Å": 0.66, "its_closest_approaches_Å": {"Cl": 2.07, "H": 1.52, "N": 1.68, "Si": 1.98}, "what_came_clear": [{"what": "NH₃ (from the loose NH₄)", "through": "the top", "clear_after_fs": 240, "from_depths_Å": [-3.1, -3.1, -2.8, -2.6], "kinetic_energy_far_away_eV": 4.15, "degrees_from_the_normal": 8, "cost_of_the_rest_of_its_way_when_taken_out_eV": -0.04, "kinetic_energy_of_spinning_and_vibrating_then_eV": 1.24}], "greatest_kinetic_energy_of_one_of_the_slab's_atoms_eV": {"Si": {"in_the_trajectory": 1.42, "from_a_head-on_collision_of_two_free_atoms": 48.48}, "N": {"in_the_trajectory": 18.32, "from_a_head-on_collision_of_two_free_atoms": 38.44}, "H": {"in_the_trajectory": 4.28, "from_a_head-on_collision_of_two_free_atoms": 4.8}, "Cl": {"in_the_trajectory": 4.29, "from_a_head-on_collision_of_two_free_atoms": 49.82}}, "where_the_energy_is_at_the_end_eV": {"the_motion_of_all_that_left": 5.39, "the_motion_of_all_that_stayed": 13.63, "potential_energy": 13.19, "taken_up_by_friction": 18.87, "lost_by_the_total's_error": -1.06}, "some_steps": {"columns": ["fs", "the projectile's depth, Å", "its kinetic energy, eV", "its nearest atom, Å", "the slab's kinetic energy, eV", "the potential energy, eV"], "rows": [[0.8, -6.81, 50.01, "H 2.98", 0.0, -0.01], [5.0, -6.16, 49.97, "H 2.40", 0.0, 0.03], [9.2, -5.51, 49.33, "H 1.89", 0.01, 0.64], [13.4, -4.87, 45.53, "H 1.61", 0.45, 3.98], [17.7, -4.26, 34.93, "H 1.52", 4.86, 10.21], [18.6, -4.15, 32.62, "H 1.54", 6.7, 10.68], [24.3, -3.52, 24.25, "N 1.98", 17.74, 7.99], [30.1, -2.95, 20.76, "Cl 2.08", 23.2, 6.03], [63.2, -0.06, 10.67, "N 2.01", 19.82, 19.39], [150.1, -0.01, 1.11, "H 2.15", 20.48, 23.76], [273.0, -3.01, 2.2, "H 2.36", 14.31, 15.71], [379.4, -5.65, 1.34, "Cl 3.40", 11.88, 14.08]]}}, "the_hardest_collision": {"about": "The step with the greatest force on the projectile, before anything had left. Its potential energy counts from the slab at rest and the projectile far away, and is a single point in each method on r²SCAN's structures.", "fs": 17.7, "depth_Å": -4.26, "nearest_atom": "H", "distance_Å": 1.52, "r²SCAN_force_eV_per_Å": 27.9, "the_projectile's_kinetic_energy_eV": 34.93, "potential_energy_eV": {"r²SCAN": 10.21, "r²SCAN+rVV10": 10.11, "PBEsol": 9.56, "RPBE": 10.37}, "the_methods'_spread": "0.81 eV, which is 2% of the impact's energy"}, "afterwards": {"about": "The slab was relaxed in r²SCAN to forces of 0.07 eV/Å, which can leave a few tenths of an eV of strain. The lasting energy is that of this slab, and of each atom or group that was taken out, relaxed and at rest, over the untouched slab's and the free projectile's. The other methods' are single points on r²SCAN's structures.", "lasting_energy_eV (negative is downhill)": {"r²SCAN": 1.01, "r²SCAN+rVV10": 1.25, "PBEsol": 1.09, "RPBE": 0.41}, "methods_on_its_sign": "they agree", "starting_places_with_no_like_atom_within_1_Å": "2 Cl, 3 N and 13 H", "the_projectile's_place": "5.75 2.68 5.64", "the_furthest_moves_of_over_1_Å": ["Cl from -0.43 -2.22 2.54 to -5.03 -4.98 5.93", "H from 1.82 -1.85 2.69 to 6.07 -5.28 3.36", "H from -0.26 1.19 4.09 to 1.46 5.76 4.72", "Cl from -3.30 0.94 2.35 to -0.87 -2.40 2.24", "H from 2.93 -1.39 1.45 to 5.76 -3.63 3.29", "N from 2.81 -1.88 2.40 to 5.32 -4.56 3.54", "Cl from 2.21 1.84 1.74 to 1.28 5.15 2.99", "H from 3.07 -2.88 2.25 to 5.05 -4.58 4.52", "H from 3.45 -1.45 3.07 to 4.51 -4.71 2.91", "H from -4.99 -2.03 2.58 to -3.79 -4.44 2.96"]}, "starting_structure": {"about": "36 atoms at and beneath the first contact, relaxed in r²SCAN. All places are in Cartesian Å, with x and y from the aim, and z from the host's top. The line of flight crosses x = y = 0 at z = -1.53.", "cell": [[-6.579, 11.395, 0.0], [-6.579, -11.395, 0.0], [0.0, 0.0, 26.7]], "r²SCAN_gap_on_these_k-points_eV": 4.71, "atoms": ["H -0.26 1.19 4.09", "N -0.34 0.89 3.12", "H -0.29 -0.16 3.06", "H -1.31 1.12 2.77", "H 1.82 -1.85 2.69", "H 0.46 1.30 2.55", "Cl -0.43 -2.22 2.54", "N 2.81 -1.88 2.40", "Cl -3.30 0.94 2.35", "Cl 2.21 1.84 1.74", "H 2.93 -1.39 1.45", "H 0.04 -3.29 0.72", "H -0.70 -0.70 0.66", "H 1.40 3.81 0.46", "H 2.83 0.30 0.35", "H 1.38 -4.16 0.27", "H -0.06 3.12 0.21", "H -1.71 0.55 0.19", "H 4.24 -0.49 0.03", "N 0.52 3.92 -0.03", "N 3.23 -0.56 -0.05", "N 0.43 -3.87 -0.07", "N -1.05 -0.14 -0.12", "H 1.36 1.63 -0.76", "H -3.48 0.43 -0.88", "H -1.79 -2.16 -0.95", "N 0.97 -1.42 -1.42", "Si -0.09 -0.03 -1.53", "Si 2.68 -1.21 -1.54", "Si 0.25 -2.95 -1.63", "N 0.93 1.32 -1.64", "N -3.21 1.05 -1.65", "N -1.42 -2.76 -1.69", "Si 1.44 2.19 -3.02", "N -1.00 -0.01 -3.03", "Si -2.71 0.18 -3.04"]}, "notes_on_the_results": {"doubts": ["The total energy rose by up to 1.07 eV (2% of the impact's energy).", "The run reached its limit of steps at 260 fs, and was stopped at 392, while an atom was still fast or loose or might rebound, so more might yet have happened."]}, "run_times": ["r²SCAN relaxation in VASP (175 atoms): 1,092 s on 32 vCPUs (AMD EPYC).", "single points of a free atom or molecule in VASP, in several spin states (r²SCAN), 2 runs (1 to 4 atoms): 32 to 67 s each on 16 vCPUs (AMD EPYC, Intel Xeon).", "a leg of a r²SCAN trajectory in VASP, 8 runs (176 atoms): 1,541 to 7,493 s each on 32 vCPUs (AMD EPYC, Intel Xeon).", "single points in VASP (r²SCAN, r²SCAN+rVV10, PBEsol, RPBE), 3 runs (172 to 176 atoms): 266 to 320 s each on 32 vCPUs (AMD EPYC).", "single points of a free atom or molecule in VASP, in several spin states (r²SCAN, r²SCAN+rVV10, PBEsol, RPBE), 2 runs (1 to 4 atoms): 54 to 100 s each on 16 vCPUs (AMD EPYC, Intel Xeon).", "r²SCAN relaxation in VASP, after an impact, 2 runs (172 atoms): 704 to 3,665 s each on 32 vCPUs (AMD EPYC).", "r²SCAN relaxation in VASP, after an impact (4 atoms): 188 s on 4 vCPUs (Intel Xeon).", "r²SCAN single point in VASP, with Bader's charges by critic2 (175 atoms): 189 s on 32 vCPUs (Intel Xeon)."]}